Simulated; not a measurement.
{"series": "added HF (3 for each (1×1) cell), on bare (111) faces of the class: oxide", "what_changes": "the material, and with it the slab's cell and thickness", "about": "These values are gathered from the members' own records, and the series may have further members that aren't given here. A pair of members is compared in the methods that have both. The methods disagree on it if two put it in opposite orders, each by more than any stated margin, and it's otherwise too close to tell if one is within that margin. Signs are counted likewise. A percentage is null where the mean size is within the margin. Agreement between methods doesn't show that they're right.", "quantities": [{"quantity": "the mean energy of HF(g) → HF(surface, split or whole), in eV", "methods_and_checks": ["r²SCAN+rVV10, on the lowest structures that a search on learned potentials and DFT's relaxations found. A mean or a change counts from the starting surface. RPBE, rev-vdW-DF2 and HSE06 are single points on the r²SCAN+rVV10 structures and lattice, and of those only rev-vdW-DF2 has dispersion. The cell keeps the untreated lattice, so a modified layer can be strained. Energies have no zero-point, thermal or spin–orbit terms, and none is a barrier. These values haven't been checked against measurements."], "members": [{"member": "bare Cu₂O(111), at 9.7 per nm²", "note": "Back bonds broken in the cell: 8. Added atoms that lie beneath a neighbour, other than H on N, O or a halogen: 0. Atoms other than H, N, O, S and halogens that lie over 1.2 Å from the starting places that they best match: 4 Cu (up to 1.7 Å). Still whole: 8 of the 12 HF. New bonds among the surface's own atoms: 16 Cu–Cu.", "r²SCAN+rVV10": -0.92, "RPBE": -0.53, "rev-vdW-DF2": -0.81, "HSE06": -0.82}, {"member": "bare bixbyite In₂O₃(111), at 1.7 per nm²", "note": "The added atoms lie on the surface, and break none of its back bonds. Still whole: 0 of the 3 HF.", "r²SCAN+rVV10": -2.05, "RPBE": -1.42, "rev-vdW-DF2": -1.75, "HSE06": -1.74}, {"member": "bare bixbyite Y₂O₃(111), at 1.5 per nm²", "note": "The added atoms lie on the surface, and break none of its back bonds. Still whole: 0 of the 3 HF.", "r²SCAN+rVV10": -2.98, "RPBE": -2.41, "rev-vdW-DF2": -2.74, "HSE06": -2.71}], "agreement": {"margin": 0.03, "all methods": {"on_each_member's_sign": {"agree": 3, "disagree": 0}, "on_each_pair's_order": {"agree": 3, "disagree": 0}}, "RPBE against r²SCAN+rVV10": {"on_each_member's_sign": {"agree": 3, "disagree": 0}, "on_each_pair's_order": {"agree": 3, "disagree": 0}, "mean_difference": 0.53, "mean_absolute_difference_as_percent_of_the_mean_size": 26.7, "mean_absolute_difference_in_changes_between_members_as_percent_of_their_mean_size": 11.7}, "rev-vdW-DF2 against r²SCAN+rVV10": {"on_each_member's_sign": {"agree": 3, "disagree": 0}, "on_each_pair's_order": {"agree": 3, "disagree": 0}, "mean_difference": 0.217, "mean_absolute_difference_as_percent_of_the_mean_size": 10.9, "mean_absolute_difference_in_changes_between_members_as_percent_of_their_mean_size": 9.2}, "HSE06 against r²SCAN+rVV10": {"on_each_member's_sign": {"agree": 3, "disagree": 0}, "on_each_pair's_order": {"agree": 3, "disagree": 0}, "mean_difference": 0.227, "mean_absolute_difference_as_percent_of_the_mean_size": 11.4, "mean_absolute_difference_in_changes_between_members_as_percent_of_their_mean_size": 10.2}}}, {"quantity": "the rise of the vacuum level over the slab's inside, in eV", "methods_and_checks": [{"for": ["bare Cu₂O(111), at 9.7 per nm²"], "about": "r²SCAN+rVV10, on the lowest structures that a search on learned potentials and DFT's relaxations found. A mean or a change counts from the starting surface. RPBE, rev-vdW-DF2 and HSE06 are single points on the r²SCAN+rVV10 structures and lattice, and of those only rev-vdW-DF2 has dispersion. The cell keeps the untreated lattice, so a modified layer can be strained. Energies have no zero-point, thermal or spin–orbit terms, and none is a barrier. These values haven't been checked against measurements. A rebuilt layer's shift of levels depends on the structure that its search ended in, which all the methods share. In 76 such layers a second search moved it by a mean 22% (0.24 eV) in r²SCAN+rVV10, and by up to 2 eV, with a change of sign. It moved 78 plain overlayers' shifts by a mean 4%, and seven of those by 0.05 to 0.5 eV."}, {"for": ["bare bixbyite In₂O₃(111), at 1.7 per nm²", "bare bixbyite Y₂O₃(111), at 1.5 per nm²"], "about": "r²SCAN+rVV10, on the lowest structures that a search on learned potentials and DFT's relaxations found. A mean or a change counts from the starting surface. RPBE, rev-vdW-DF2 and HSE06 are single points on the r²SCAN+rVV10 structures and lattice, and of those only rev-vdW-DF2 has dispersion. The cell keeps the untreated lattice, so a modified layer can be strained. Energies have no zero-point, thermal or spin–orbit terms, and none is a barrier. These values haven't been checked against measurements."}], "members": [{"member": "bare Cu₂O(111), at 9.7 per nm²", "r²SCAN+rVV10": 1.04, "RPBE": 1.08, "rev-vdW-DF2": 1.02, "HSE06": 1.27}, {"member": "bare bixbyite In₂O₃(111), at 1.7 per nm²", "r²SCAN+rVV10": -0.34, "RPBE": -0.29, "rev-vdW-DF2": -0.32, "HSE06": -0.32}, {"member": "bare bixbyite Y₂O₃(111), at 1.5 per nm²", "r²SCAN+rVV10": -0.34, "RPBE": -0.3, "rev-vdW-DF2": -0.34, "HSE06": -0.33}], "agreement": {"margin": 0.03, "all methods": {"on_each_member's_sign": {"agree": 3, "disagree": 0}, "on_each_pair's_order": {"agree": 2, "disagree": 0, "too_close_to_tell": 1}}, "RPBE against r²SCAN+rVV10": {"on_each_member's_sign": {"agree": 3, "disagree": 0}, "on_each_pair's_order": {"agree": 2, "disagree": 0, "too_close_to_tell": 1}, "mean_difference": 0.0433, "mean_absolute_difference_as_percent_of_the_mean_size": 7.6, "mean_absolute_difference_in_changes_between_members_as_percent_of_their_mean_size": 0.7}, "rev-vdW-DF2 against r²SCAN+rVV10": {"on_each_member's_sign": {"agree": 3, "disagree": 0}, "on_each_pair's_order": {"agree": 2, "disagree": 0, "too_close_to_tell": 1}, "mean_difference": 0.0, "mean_absolute_difference_as_percent_of_the_mean_size": 2.3, "mean_absolute_difference_in_changes_between_members_as_percent_of_their_mean_size": 2.9}, "HSE06 against r²SCAN+rVV10": {"on_each_member's_sign": {"agree": 3, "disagree": 0}, "on_each_pair's_order": {"agree": 2, "disagree": 0, "too_close_to_tell": 1}, "mean_difference": 0.0867, "mean_absolute_difference_as_percent_of_the_mean_size": 15.1, "mean_absolute_difference_in_changes_between_members_as_percent_of_their_mean_size": 15.9}}}]}